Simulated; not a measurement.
{"material": "I-42d ZnSiAs₂(100) on I4₁/amd TiO₂(112)", "family": "junctions of semiconductors and insulators", "design": {"substrate": "TiO2 I4_1/amd", "film": "ZnSiAs2", "fit": 1}, "method": "One abrupt interface between two stoichiometric slabs in vacuum, at 0 K, with the film strained to the substrate. Indices are on the axes of each space group's standard setting. Each crystal was relaxed beforehand in r²SCAN+rVV10 in VASP. The learned potential PET-MAD ranked its faces and endings, and with D3 chose the arrangement, and but for magnetic metals and some other magnets set the film's thinning and inner displacements and each slab's far face, which DFT holds as they are. r²SCAN+rVV10 in our DFT code (PAW, 480 eV, dipole correction) relaxed up to 6 Å on each side of the interface, and the same atoms of each slab alone, for up to three pairs of endings. The values are those of the pair with the highest work of separation less the cost of its two cuts, which is the potential's less what the bare slabs gain in DFT. Band edges are those of the unstrained bulk crystals in HSE06, plus any spin–orbit shift from r²SCAN in VASP, lined up by the atoms' potentials in each slab's middle, and followed to the interface along any field there.", "check_against_measurements": {"summary": "The valence offsets were compared with published measurements on 103 pairs, whatever face was measured, and the conduction offsets on 40, many of them derived from measured gaps. They were 0.91 and 0.93 eV off (root mean square). Half of the valence offsets were within 0.38 eV, but 19 missed by over 1 eV, and the worst by 3.9 eV. Sorted afterwards, those with a face that is said to be made neutral by a partly filled plane, or with a warning of a field, did no better than predicting no change, and those with a gap of over 6 eV were about 1.2 eV off. The work and the dipole are unchecked. About a fifth of the library was added after this comparison: most of its magnets, ordered alloys and semimetals, every crystal of over 24 atoms, and those with Pr, Nd or a noble gas.", "properties": {"valence offset": {"bar": "missed, with a mean error in a change of 0.92 eV, against a bar of 0.35 and 1.76 for predicting no change", "least_change_taken_as_resolved": "0.95 eV"}, "conduction offset": {"bar": "missed, with a mean error in a change of 0.70 eV, against a bar of 0.35 and 1.42 for predicting no change", "least_change_taken_as_resolved": "0.95 eV"}}}, "warnings": ["Nothing tests how far the two crystals would react in time, or whether this interface could be grown. Other faces, endings or oxygen contents can give very different values."], "caution": "Some of these results are doubtful; see the notes after them.", "substrate": {"formula": "TiO2", "space_group": "I4_1/amd", "lattice_lengths_A": [3.785, 3.785, 9.516], "face": "(112)", "cells_in_the_ending": 1, "outer_planes_before_relaxing": "O₂, Ti₂ at 1.0 Å, O₂ at 1.9 Å, O₂ at 2.3 Å", "on_the_relaxed_bare_face": "each element's outermost atom lies at a depth of 0.0 Å for O and 1.0 Å for Ti", "hse06_gap_eV": 3.59, "r2scan_rvv10_gap_without_spin_orbit_coupling_eV": 2.48, "spin_orbit_coupling_included": false, "bare_ionisation_energy_eV": 8.77, "bare_electron_affinity_eV": 5.17}, "film": {"formula": "ZnSiAs2", "space_group": "I-42d", "lattice_lengths_A": [5.592, 5.592, 10.902], "face": "(100)", "cells_in_the_ending": 1, "outer_planes_before_relaxing": "As₂, Zn₂Si₂ at 1.4 Å, As₄ at 2.8 Å (the cut goes through a plane of As₄, and leaves it partly filled, with As₂)", "on_the_relaxed_bare_face": "each element's outermost atom lies at a depth of 0.0 Å for As, 1.5 Å for Si and 1.7 Å for Zn", "note": "The lattice lengths are the unstrained crystal's, and the bare levels the strained film's.", "hse06_gap_eV": 1.69, "r2scan_rvv10_gap_without_spin_orbit_coupling_eV": 1.37, "spin_orbit_coupling_included": true, "bare_ionisation_energy_eV": 5.23, "bare_electron_affinity_eV": 3.54}, "fit": "1 cell of ZnSiAs₂(100) on 2 of TiO₂(112), with [010] along [11-1], in 58.5 Å² and 160 atoms; the film is strained by −1.8% and −2.4% in the plane and +2.0% along its normal", "values": {"valence_offset_eV": 2.9, "conduction_offset_eV": 1.0, "work_of_separation_J_per_m2": 0.55, "shortest_distance_across_A": 2.01, "interface_dipole_eV": -0.64, "alignment": "staggered (type II), with the lower conduction edge in TiO₂ and the higher valence edge in ZnSiAs₂"}, "standard_errors": {}, "definitions": {"valence_offset_eV": "The film's valence edge less the substrate's.", "conduction_offset_eV": "The film's conduction edge less the substrate's.", "work_of_separation_J_per_m2": "The energy to part the interface into two relaxed slabs, with the film still strained.", "shortest_distance_across_A": "The shortest distance between an atom of the substrate and one of the film.", "interface_dipole_eV": "How far joining raises the film's levels against the substrate's, from where a common vacuum level puts them."}, "search": ["the learned potential PET-MAD, with D3's dispersion, relaxed 32 placings, and has a work of separation of 0.59 J/m² for this one", "TiO₂ ends, before relaxing and in one cell of its face, in O₂, Ti₂ at 1.0 Å, O₂ at 1.9 Å, O₂ at 2.3 Å", "ZnSiAs₂ ends, before relaxing and in one cell of its face, in As₂, Zn₂Si₂ at 1.4 Å, As₄ at 2.8 Å (the cut goes through a plane of As₄, and leaves it partly filled, with As₂)"], "other_endings": [], "bonding": "shortest distance across 2.01 Å (Zn–O, the film's atom first); contacts within 1.17 times their covalent radii and 0.7 Å of both atoms' shortest: Zn–O 1.7 per nm² at 2.01 Å, As–Ti 3.4 per nm² at 2.67–2.78 Å", "structure": {"cell_A": [[0.0, 5.459, 0.0], [-10.706, 0.0, 0.0], [0.0, 0.0, 56.0]], "symbols": "O O Ti Ti O O O O Ti Ti O O O O Ti Ti O O O O Ti Ti O O O O Ti Ti O O O O Ti Ti O O O O Ti Ti O O O O Ti Ti O O O O Ti Ti O O O O Ti Ti O O O O Ti Ti O O O O Ti Ti O O O O Ti Ti O O O O Ti Ti O O O O Ti Ti O O O O Ti Ti O O As As Zn Zn Si Si As As As As Zn Zn Si Si As As As As Zn Zn Si Si As As As As Zn Zn Si Si As As As As Zn Zn Si Si As As As As Zn Zn Si Si As As As As Zn Zn Si Si As As As As Zn Zn Si Si As As", "substrate_atoms": 96, "positions_from_the_learned_potential_A": [[-1.26, 4.95, 7.02], [-0.08, 2.22, 7.02], [-1.13, 1.0, 8.0], [-0.22, 3.73, 8.0], [-10.64, 0.15, 9.0], [-1.41, 2.88, 9.0], [-4.02, 3.52, 9.26], [-2.67, 0.79, 9.26], [-3.93, 5.18, 10.28], [-2.76, 2.45, 10.28], [-2.67, 4.19, 11.25], [-4.03, 1.46, 11.25], [-1.36, 2.12, 11.63], [-10.68, 4.85, 11.63], [-1.34, 3.83, 12.6], [-0.0, 1.1, 12.6], [-0.0, 2.83, 13.57], [-1.34, 0.1, 13.57], [-4.01, 0.79, 13.96], [-2.68, 3.52, 13.96], [-4.01, 2.52, 14.93], [-2.68, 5.25, 14.93], [-2.68, 1.52, 15.9], [-4.01, 4.25, 15.9], [-1.34, 4.94, 16.29], [-0.0, 2.21, 16.29], [-1.34, 1.21, 17.26], [0.0, 3.94, 17.26], [-0.0, 0.21, 18.23], [-1.34, 2.94, 18.23], [-4.01, 3.62, 18.62], [-2.68, 0.9, 18.62], [-4.01, 5.35, 19.59], [-2.68, 2.62, 19.59], [-2.62, 4.36, 20.52], [-4.03, 1.61, 20.6], [-1.37, 2.25, 20.96], [-0.0, 4.98, 20.95], [-1.32, 3.98, 21.89], [-0.03, 1.25, 21.86], [-0.16, 2.89, 22.98], [-1.17, 0.16, 23.02], [-4.0, 0.94, 23.35], [-2.81, 3.77, 23.07], [-3.72, 2.72, 24.24], [-2.63, 0.09, 24.2], [-2.45, 1.67, 25.11], [-3.17, 4.31, 25.47], [-6.62, 4.95, 7.02], [-5.43, 2.22, 7.02], [-6.48, 1.0, 8.0], [-5.57, 3.73, 8.0], [-5.29, 0.15, 9.0], [-6.76, 2.88, 9.0], [-9.37, 3.52, 9.26], [-8.03, 0.79, 9.26], [-9.29, 5.18, 10.28], [-8.11, 2.45, 10.28], [-8.02, 4.19, 11.25], [-9.38, 1.46, 11.25], [-6.72, 2.12, 11.63], [-5.33, 4.85, 11.63], [-6.69, 3.83, 12.6], [-5.35, 1.1, 12.6], [-5.35, 2.83, 13.57], [-6.69, 0.1, 13.57], [-9.37, 0.79, 13.96], [-8.03, 3.52, 13.96], [-9.37, 2.52, 14.93], [-8.03, 5.25, 14.93], [-8.03, 1.52, 15.9], [-9.37, 4.25, 15.9], [-6.69, 4.94, 16.29], [-5.35, 2.21, 16.29], [-6.69, 1.21, 17.26], [-5.35, 3.94, 17.26], [-5.35, 0.21, 18.23], [-6.69, 2.94, 18.23], [-9.37, 3.62, 18.62], [-8.03, 0.9, 18.62], [-9.37, 5.35, 19.59], [-8.03, 2.62, 19.59], [-8.0, 4.34, 20.57], [-9.44, 1.63, 20.5], [-6.72, 2.25, 21.01], [-5.32, 5.01, 21.0], [-6.6, 4.03, 21.95], [-5.42, 1.31, 21.98], [-5.35, 2.97, 22.99], [-6.65, 0.23, 23.02], [-9.27, 0.99, 23.01], [-8.02, 3.65, 23.23], [-9.3, 2.79, 24.1], [-8.3, 0.04, 24.22], [-8.46, 1.58, 25.27], [-9.61, 4.38, 24.99], [-10.62, 2.09, 48.98], [-1.7, 0.24, 48.83], [-5.0, 3.1, 47.19], [-9.03, 1.38, 47.31], [-0.7, 3.81, 47.48], [-3.25, 1.41, 47.34], [-1.83, 2.52, 45.88], [-4.46, 5.23, 46.12], [-9.84, 4.95, 46.11], [-7.15, 2.39, 46.09], [-0.44, 0.97, 44.64], [-3.24, 3.84, 44.54], [-5.88, 0.98, 44.67], [-8.49, 3.73, 44.65], [-7.2, 5.12, 43.29], [-9.86, 2.44, 43.2], [-4.53, 2.33, 43.2], [-1.84, 5.12, 43.12], [-5.87, 3.76, 41.78], [-8.52, 1.02, 41.77], [-0.5, 3.75, 41.78], [-3.19, 1.02, 41.78], [-1.84, 2.39, 40.44], [-4.51, 5.17, 40.35], [-9.89, 5.06, 40.35], [-7.2, 2.39, 40.27], [-0.52, 1.03, 38.92], [-3.17, 3.75, 38.92], [-5.85, 1.02, 38.93], [-8.54, 3.75, 38.93], [-7.2, 5.12, 37.58], [-9.86, 2.44, 37.5], [-4.53, 2.33, 37.5], [-1.84, 5.12, 37.42], [-5.87, 3.76, 36.07], [-8.52, 1.02, 36.07], [-0.5, 3.75, 36.08], [-3.19, 1.02, 36.08], [-1.84, 2.39, 34.73], [-4.51, 5.17, 34.65], [-9.89, 5.06, 34.65], [-7.2, 2.39, 34.57], [-0.52, 1.03, 33.22], [-3.17, 3.75, 33.22], [-5.85, 1.02, 33.23], [-8.54, 3.75, 33.23], [-7.16, 5.07, 31.91], [-9.97, 2.51, 31.81], [-4.47, 2.32, 31.81], [-1.86, 5.16, 31.71], [-5.77, 3.76, 30.38], [-8.63, 0.94, 30.59], [-0.57, 3.83, 30.3], [-3.13, 1.08, 30.31], [-1.84, 2.46, 28.84], [-4.44, 5.21, 28.93], [-9.8, 5.04, 28.95], [-7.25, 2.25, 29.22], [-10.44, 1.63, 27.82], [-3.41, 3.71, 27.34], [-6.1, 0.88, 27.72], [-8.71, 3.32, 27.74], [-7.01, 4.44, 26.42], [-5.35, 2.59, 26.33]], "relaxed_positions_A": [[-1.26, 4.95, 7.02], [-0.08, 2.22, 7.02], [-1.13, 1.0, 8.0], [-0.22, 3.73, 8.0], [-10.64, 0.15, 9.0], [-1.41, 2.88, 9.0], [-4.02, 3.52, 9.26], [-2.67, 0.79, 9.26], [-3.93, 5.18, 10.28], [-2.76, 2.45, 10.28], [-2.67, 4.19, 11.25], [-4.03, 1.46, 11.25], [-1.36, 2.12, 11.63], [-10.68, 4.85, 11.63], [-1.34, 3.83, 12.6], [0.0, 1.1, 12.6], [0.0, 2.83, 13.57], [-1.34, 0.1, 13.57], [-4.01, 0.79, 13.96], [-2.68, 3.52, 13.96], [-4.01, 2.52, 14.93], [-2.68, 5.25, 14.93], [-2.68, 1.52, 15.9], [-4.01, 4.25, 15.9], [-1.34, 4.94, 16.29], [0.0, 2.21, 16.29], [-1.34, 1.21, 17.26], [0.0, 3.94, 17.26], [0.0, 0.21, 18.23], [-1.34, 2.94, 18.23], [-4.01, 3.62, 18.62], [-2.68, 0.9, 18.62], [-4.01, 5.35, 19.59], [-2.68, 2.62, 19.59], [-2.63, 4.36, 20.52], [-4.02, 1.61, 20.6], [-1.36, 2.27, 20.94], [-0.0, 4.99, 20.94], [-1.33, 4.0, 21.9], [-0.02, 1.27, 21.87], [-0.16, 2.89, 22.98], [-1.18, 0.18, 23.01], [-4.01, 0.95, 23.36], [-2.81, 3.78, 23.07], [-3.72, 2.74, 24.25], [-2.64, 0.11, 24.21], [-2.44, 1.69, 25.11], [-3.19, 4.33, 25.46], [-6.62, 4.95, 7.02], [-5.43, 2.22, 7.02], [-6.48, 1.0, 8.0], [-5.57, 3.73, 8.0], [-5.29, 0.15, 9.0], [-6.76, 2.88, 9.0], [-9.37, 3.52, 9.26], [-8.03, 0.79, 9.26], [-9.29, 5.18, 10.28], [-8.11, 2.45, 10.28], [-8.02, 4.19, 11.25], [-9.38, 1.46, 11.25], [-6.72, 2.12, 11.63], [-5.33, 4.85, 11.63], [-6.69, 3.83, 12.6], [-5.35, 1.1, 12.6], [-5.35, 2.83, 13.57], [-6.69, 0.1, 13.57], [-9.37, 0.79, 13.96], [-8.03, 3.52, 13.96], [-9.37, 2.52, 14.93], [-8.03, 5.25, 14.93], [-8.03, 1.52, 15.9], [-9.37, 4.25, 15.9], [-6.69, 4.94, 16.29], [-5.35, 2.21, 16.29], [-6.69, 1.21, 17.26], [-5.35, 3.94, 17.26], [-5.35, 0.21, 18.23], [-6.69, 2.94, 18.23], [-9.37, 3.62, 18.62], [-8.03, 0.9, 18.62], [-9.37, 5.35, 19.59], [-8.03, 2.62, 19.59], [-8.0, 4.34, 20.57], [-9.44, 1.64, 20.49], [-6.71, 2.26, 20.99], [-5.32, 5.01, 20.99], [-6.61, 4.04, 21.95], [-5.41, 1.33, 21.98], [-5.35, 2.98, 22.97], [-6.65, 0.23, 23.01], [-9.26, 1.0, 23.0], [-8.01, 3.64, 23.23], [-9.3, 2.79, 24.11], [-8.31, 0.03, 24.22], [-8.48, 1.57, 25.26], [-9.61, 4.39, 24.97], [-10.62, 2.11, 49.0], [-1.69, 0.27, 48.84], [-4.99, 3.12, 47.2], [-9.02, 1.4, 47.32], [-0.7, 3.83, 47.49], [-3.24, 1.43, 47.35], [-1.82, 2.54, 45.89], [-4.46, 5.25, 46.13], [-9.83, 4.98, 46.12], [-7.15, 2.42, 46.1], [-0.44, 0.99, 44.65], [-3.24, 3.86, 44.56], [-5.87, 1.01, 44.69], [-8.49, 3.75, 44.66], [-7.19, 5.14, 43.3], [-9.86, 2.46, 43.22], [-4.53, 2.36, 43.22], [-1.84, 5.14, 43.14], [-5.87, 3.78, 41.79], [-8.52, 1.04, 41.79], [-0.5, 3.77, 41.8], [-3.19, 1.05, 41.8], [-1.84, 2.41, 40.45], [-4.51, 5.19, 40.37], [-9.88, 5.08, 40.37], [-7.19, 2.41, 40.29], [-0.51, 1.05, 38.94], [-3.17, 3.77, 38.94], [-5.85, 1.04, 38.95], [-8.54, 3.78, 38.95], [-7.19, 5.14, 37.6], [-9.86, 2.46, 37.52], [-4.53, 2.36, 37.52], [-1.84, 5.14, 37.44], [-5.87, 3.78, 36.09], [-8.52, 1.04, 36.09], [-0.5, 3.77, 36.1], [-3.19, 1.05, 36.09], [-1.84, 2.41, 34.75], [-4.51, 5.19, 34.66], [-9.88, 5.08, 34.66], [-7.19, 2.41, 34.58], [-0.51, 1.05, 33.24], [-3.17, 3.77, 33.23], [-5.85, 1.04, 33.24], [-8.54, 3.78, 33.24], [-7.16, 5.09, 31.92], [-9.97, 2.54, 31.82], [-4.48, 2.35, 31.81], [-1.86, 5.18, 31.71], [-5.77, 3.79, 30.38], [-8.65, 0.93, 30.6], [-0.57, 3.85, 30.31], [-3.13, 1.11, 30.33], [-1.83, 2.47, 28.86], [-4.43, 5.23, 28.93], [-9.82, 5.06, 28.94], [-7.25, 2.27, 29.23], [-10.45, 1.65, 27.81], [-3.4, 3.7, 27.36], [-6.09, 0.9, 27.75], [-8.72, 3.33, 27.76], [-7.01, 4.46, 26.44], [-5.37, 2.62, 26.34]], "largest_force_eV_per_A": 0.065}, "notes_on_the_results": {"known_limit": "Our DFT code often warns that a k-mesh, which is shifted off Γ, lacks the crystal's symmetry. For 107 bulk crystals with that warning, the HSE06 gaps were within 0.1 eV of VASP's. Its effect on the slabs is untested. ", "warnings": ["ZnSiAs₂'s bare levels, and so the dipole, are those of its partly filled plane, and may be far from a real surface's. So may the line-up, where the crystals hardly bond."]}, "run_times": ["structure search with the learned potential PET-MAD and D3 (160 atoms): 392 s on 16 vCPUs (AMD EPYC).", "r²SCAN+rVV10 potentials and edges of a bulk crystal in our DFT code, 2 runs (6 to 8 atoms): 7 to 8 s each on 16 vCPUs (AMD EPYC, Intel Xeon).", "HSE06 band edges of a bulk crystal in our DFT code, 2 runs (6 to 8 atoms): 8 to 18 s each on 16 vCPUs (AMD EPYC, Intel Xeon).", "r²SCAN+rVV10 relaxation of a slab in our DFT code, 3 runs (64 to 160 atoms): 93 to 864 s each on 16 vCPUs (Intel Xeon).", "r²SCAN+rVV10 single point of a slab in our DFT code, 3 runs (64 to 160 atoms): 47 to 278 s each on 16 vCPUs (Intel Xeon)."]}